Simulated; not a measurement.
{"property": "energy of a planar fault in a random alloy", "host": "Cu", "host_structure": "fcc", "alloy": "Cu(1−x)Pd(x) at x = 0.25", "fault": "midpoint of the slip by 1/6[1 1 -2] on (1 1 1)", "series": ["The midpoint of the slip by 1/6[1 1 -2] on (1 1 1) in fcc Cu(1−x)Pd(x)"], "definition": "The energy is the excess over the same cell before it slips, for each unit of area. The midpoint lies at or near the top of the slip's barrier. It's the mean over six planes, each slipped in turn, with no atoms changing places, and so with no segregation. The alloy is taken as random, in the host's structure, and needn't be stable so.", "method": "r²SCAN in our DFT code, with plane waves and PAW, in a leaning periodic cell of 72 atoms with no vacuum, and one fault in its 13 Å. The cell is a special quasirandom one of our own making, with as many guests in each plane, annealed so that their pairs, and the changes in those on slipping, are near a random alloy's. Its volume and atoms were relaxed. After each slip the atoms and the cell's height relaxed again, with each atomic plane's centre held sideways. The plane waves faded out smoothly about a cutoff of 450 eV, with Gaussian smearing of 0.2 eV, and energies are taken to zero width. It was relaxed on 3×3×2 k-points, and its energy is on 6×6×4. Our DFT code's search for lower electronic states ran on each final structure, on the coarser mesh, and included magnetic ones. PBEsol and RPBE repeated every slip as single points on r²SCAN's structures, at 360 and 360 eV. The structures were scaled by 0.997 for PBEsol and 1.027 for RPBE, which brings the pure host to that functional's own volume. As one of a random few per cent, r²SCAN's single points were repeated in VASP 6.6.1, at 520 eV and from our DFT code's moments, on the coarser mesh and with our DFT code's change to the finer one added. There is no spin–orbit coupling, and no vibration or temperature. r²SCAN took 3 such cells, from different seeds, and the energy is their mean. The other methods took the first alone, and add r²SCAN's change from that to the mean. The details below are the first's.", "known_errors": "The energy of slip hasn't been checked against measurements. Denser k-meshes moved three metallic alloys' energies by about 2 mJ/m² or less, which is up to a third of a small one. Six pure metals in this short cell were within 3 mJ/m² of their own records, which is 16% for Ag. Dilute cells from different seeds can be alike, and then understate the error. ", "fault_energy_mJ_per_m2": {"r2SCAN": 167, "PBEsol": 180, "RPBE": 145, "r2SCAN in VASP": 163}, "agreement": "The methods agree on the sign. They span 35, or 21% of their mean size.", "by_cell_r2SCAN_mJ_per_m2": [166, 168, 168], "by_slip_mJ_per_m2": {"r2SCAN": [151, 170, 177, 139, 171, 185], "PBEsol": [164, 183, 189, 153, 184, 198], "RPBE": [132, 149, 151, 122, 145, 160], "r2SCAN in VASP": [146, 165, 174, 135, 166, 181]}, "standard_deviation_of_single_slips_r2SCAN_mJ_per_m2": 17.0, "at_the_fault_r2SCAN": {"on_the_coarser_mesh_mJ_per_m2": 165, "expansion_along_the_normal_ang": 0.05, "bonds_across_a_plane": {"Cu–Cu": {"count": 16.0, "mean_ang": 2.595}, "Cu–Pd": {"count": 12.5, "mean_ang": 2.67}, "Pd–Pd": {"count": 2.3, "mean_ang": 2.78}}}, "before_the_slip_r2SCAN": {"a_ang": 3.674, "a_over_the_host's": 1.0275, "bonds_in_the_cell": {"Cu–Cu": {"count": 242.0, "mean_ang": 2.58}, "Cu–Pd": {"count": 164.0, "mean_ang": 2.612}, "Pd–Pd": {"count": 26.0, "mean_ang": 2.697}}, "mean_bader_charges_e": {"Pd": -0.3, "Cu": 0.1}, "cell_ang": [[7.794, -4.5, 0.0], [0.0, 9.0, 0.0], [0.0, 0.0, 12.727]], "atoms_ang": ["Pd 1.228 0.743 1.125", "Pd 2.660 3.035 1.067", "Cu 3.931 0.779 1.035", "Cu 5.246 3.032 1.034", "Cu 6.509 0.786 0.996", "Cu -0.056 7.514 1.018", "Cu 1.331 5.228 1.034", "Cu 2.547 -1.557 1.072", "Cu 3.935 5.247 1.090", "Pd 5.260 -1.487 1.054", "Cu 6.468 -3.776 1.076", "Cu 0.022 3.040 1.096", "Cu 2.558 1.545 3.241", "Cu 3.920 3.809 3.224", "Pd 5.161 1.575 3.173", "Cu 6.510 3.820 3.184", "Pd 0.039 6.015 3.070", "Cu 1.237 -0.693 3.207", "Cu 2.632 5.935 3.145", "Pd 3.800 -0.748 3.169", "Cu 5.233 -3.029 3.186", "Cu 6.488 -0.765 3.182", "Cu -0.029 1.550 3.230", "Cu 1.334 3.726 3.184", "Cu -0.012 0.054 5.296", "Cu 1.347 2.216 5.294", "Cu 2.594 0.051 5.316", "Cu 3.895 2.269 5.331", "Cu 5.162 0.010 5.297", "Cu 6.471 2.289 5.299", "Pd 0.002 4.434 5.262", "Pd 1.321 6.794 5.284", "Cu 2.633 4.456 5.304", "Pd 3.976 -2.311 5.338", "Cu 5.229 4.443 5.314", "Cu 6.525 -2.307 5.295", "Cu 1.343 0.718 7.383", "Cu 2.640 3.057 7.378", "Cu 3.850 0.780 7.356", "Cu 5.134 3.038 7.448", "Pd 6.400 0.761 7.435", "Pd -0.032 7.572 7.471", "Cu 1.322 5.253 7.440", "Cu 2.600 -1.505 7.409", "Cu 3.889 5.234 7.460", "Cu 5.221 -1.548 7.415", "Cu 6.429 -3.759 7.423", "Pd 0.069 2.901 7.462", "Pd 2.556 1.613 9.490", "Cu 3.914 3.812 9.553", "Cu 5.182 1.555 9.574", "Cu 6.456 3.738 9.593", "Cu -0.027 6.000 9.548", "Cu 1.270 -0.746 9.549", "Cu 2.577 5.981 9.488", "Pd 3.888 -0.759 9.444", "Cu 5.226 -3.065 9.520", "Pd 6.546 -0.795 9.658", "Cu -0.029 1.399 9.580", "Cu 1.327 3.841 9.575", "Cu -0.049 -0.019 11.662", "Cu 1.256 2.284 11.660", "Pd 2.604 0.041 11.685", "Cu 3.943 2.286 11.646", "Cu 5.212 0.042 11.678", "Cu 6.449 2.233 11.653", "Cu -0.003 4.450 11.739", "Pd 1.224 6.687 11.648", "Cu 2.602 4.448 11.631", "Pd 3.940 -2.354 11.632", "Cu 5.223 4.440 11.676", "Cu 6.557 -2.336 11.707"]}, "run_times": ["r²SCAN relaxation of the perfect crystal, in our DFT code (1 atoms): 12 s on 8 vCPUs (AMD EPYC).", "r²SCAN relaxation and single point of the perfect alloy, in our DFT code, 3 runs (72 atoms): 616 to 748 s each on 16 vCPUs (AMD EPYC).", "r²SCAN relaxation and single point of the alloy, slipped on one plane, in our DFT code, 18 runs (72 atoms): 507 to 710 s each on 16 vCPUs (AMD EPYC).", "PBEsol search for the perfect crystal's volume, in our DFT code (1 atoms): 4 s on 8 vCPUs (AMD EPYC).", "PBEsol single points on r²SCAN's structures, in our DFT code, 7 runs (72 atoms): 186 to 236 s each on 16 vCPUs (AMD EPYC).", "RPBE search for the perfect crystal's volume, in our DFT code (1 atoms): 6 s on 8 vCPUs (AMD EPYC).", "RPBE single points on r²SCAN's structures, in our DFT code, 7 runs (72 atoms): 182 to 261 s each on 16 vCPUs (AMD EPYC)."]}